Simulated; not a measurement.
{"material": "P-6m2 WN(10-12) on I-42d AgInS₂(110)", "family": "metals on semiconductors and insulators", "design": {"substrate": "AgInS2", "film": "WN", "fit": 1}, "method": "One abrupt interface between two stoichiometric slabs in vacuum, at 0 K, with the film strained to the substrate. Indices are on the axes of each space group's standard setting. Each crystal was relaxed beforehand in r²SCAN+rVV10 in VASP. The learned potential PET-MAD ranked its faces and endings, and with D3 chose the arrangement, and but for magnetic metals and some other magnets set the film's thinning and inner displacements and each slab's far face, which DFT holds as they are. r²SCAN+rVV10 in our DFT code (PAW, 480 eV, dipole correction) relaxed up to 6 Å on each side of the interface, and the same atoms of each slab alone, for up to three pairs of endings. The values are those of the pair with the highest work of separation less the cost of its two cuts, which is the potential's less what the bare slabs gain in DFT. Band edges are those of the unstrained bulk crystals in HSE06, plus any spin–orbit shift from r²SCAN in VASP, lined up by the atoms' potentials in each slab's middle, and followed to the interface along any field there.", "check_against_measurements": {"summary": "The barriers were compared with published measurements on 249 pairs, whatever face was measured and with a pair's two barriers related by its measured gap, and were 0.45 eV off for electrons and 0.53 for holes (root mean square), with the largest misses on wide gaps. Their differences between two substrates under one metal beat predicting none, though for electrons only narrowly without the gaps of over 5 eV, but those between two metals on one substrate didn't: they were 0.44 eV off against 0.38, though 70% of those measured at 0.2 eV or more had the right sign. The works were compared with those of 62 pairs, mostly from liquid drops on ceramics or glass and then raised by 28% (the median by which the solid metals' calculated surface energies exceed their liquids' measured surface tensions), and were 0.76 J/m² too high on average, most of all on nitrides, SiC and diamond, and their differences were worse than predicting none (1.04 against 0.54 J/m²). The dipole is unchecked. Where two metals' barriers were calculated to differ by 0.65 eV or more, the measured difference was typically a third of that, so a ranking of metals is the calculation's, and may not hold in real contacts. The 25 electron barriers that were calculated at 0.6 eV or less, with 1.5 eV or more for holes, were 0.5 eV too low on average. About a fifth of the library was added after this comparison: most of its magnets, ordered alloys and semimetals, every crystal of over 24 atoms, and those with Pr, Nd or a noble gas. Eleven electron barriers with those metals, seven of them Cr's, were then 0.77 eV off, or 0.43 without Cr on BN, which was 2.2 eV too low. Three more were stopped unfinished.", "properties": {"electron barrier": {"bar": "missed, with an error in a change of substrate of 0.63 eV, against a bar of 0.40 and 1.31 for predicting no change", "least_change_taken_as_resolved": "0.65 eV"}, "hole barrier": {"bar": "missed, with an error in a change of substrate of 0.80 eV, against a bar of 0.40 and 1.71 for predicting no change", "least_change_taken_as_resolved": "0.8 eV"}}, "failed": {"a barrier's change between two metals on one substrate": "an error of 0.44 eV, against a bar of 0.40 and 0.38 for predicting no change", "work of separation": "an error in a change of 1.04 J/m², against a bar of 0.45 and 0.54 for predicting no change"}}, "known_limit": "Against measurements of liquid metals on crystals with a gap, this method's works of separation did worse than predicting no change. They are those of ideal, clean faces, and can be many times the measured ones, above all on diamond, SiC and nitrides. Our DFT code often warns that a k-mesh, which is shifted off Γ, lacks the crystal's symmetry. For 107 bulk crystals with that warning, the HSE06 gaps were within 0.1 eV of VASP's. Its effect on the slabs is untested.", "warnings": ["Nothing tests how far the two crystals would react in time, or whether this interface could be grown. Other faces, endings or oxygen contents can give very different values."], "caution": "Some of these results are doubtful; see the notes after them.", "substrate": {"formula": "AgInS2", "space_group": "I-42d", "lattice_lengths_A": [5.877, 5.877, 11.228], "face": "(110)", "cells_in_the_ending": 1, "outer_planes_before_relaxing": "AgInS₂, AgInS₂ at 2.1 Å", "on_the_relaxed_bare_face": "each element's outermost atom lies at a depth of 0.0 Å for S, 1.0 Å for In and 1.0 Å for Ag", "hse06_gap_eV": 1.45, "r2scan_rvv10_gap_without_spin_orbit_coupling_eV": 0.78, "spin_orbit_coupling_included": true, "bare_ionisation_energy_eV": 6.35, "bare_electron_affinity_eV": 4.9}, "film": {"formula": "WN", "space_group": "P-6m2", "lattice_lengths_A": [2.845, 2.845, 2.888], "face": "(10-12)", "cells_in_the_ending": 1, "outer_planes_before_relaxing": "W, N at 0.8 Å, W at 1.2 Å, N at 2.1 Å", "on_the_relaxed_bare_face": "each element's outermost atom lies at a depth of 0.0 Å for N and 1.0 Å for W", "note": "The lattice lengths are the unstrained crystal's, and the bare levels the strained film's.", "bare_work_function_eV": 4.59}, "fit": "6 cells of WN(10-12) on 2 of AgInS₂(110), with [1-210] along [1-10], in 93.3 Å² and 208 atoms; the film is strained by −1.7% and −2.6% in the plane and +2.2% along its normal", "values": {"electron_barrier_eV": -0.24, "hole_barrier_eV": 1.69, "work_of_separation_J_per_m2": 2.15, "shortest_distance_across_A": 2.29, "interface_dipole_eV": -0.07}, "standard_errors": {"electron_barrier_eV": 0.24, "hole_barrier_eV": 0.24, "interface_dipole_eV": 0.24}, "definitions": {"electron_barrier_eV": "The substrate's conduction edge less the Fermi level.", "hole_barrier_eV": "The Fermi level less the substrate's valence edge.", "work_of_separation_J_per_m2": "The energy to part the interface into two relaxed slabs, with the film still strained.", "shortest_distance_across_A": "The shortest distance between an atom of the substrate and one of the film.", "interface_dipole_eV": "How far joining raises the film's levels against the substrate's, from where a common vacuum level puts them.", "standard_errors": "Rough allowances for tied endings, a field in a slab, charge in r²SCAN's bands or a semimetal's gap on the k-mesh. They aren't statistical, and leave out the method's own error."}, "search": ["the learned potential PET-MAD, with D3's dispersion, relaxed 32 placings, and has a work of separation of 2.46 J/m² for this one", "AgInS₂ ends, before relaxing and in one cell of its face, in AgInS₂, AgInS₂ at 2.1 Å", "WN ends, before relaxing and in one cell of its face, in W, N at 0.8 Å, W at 1.2 Å, N at 2.1 Å"], "other_endings": [], "bonding": "shortest distance across 2.29 Å (W–S, the film's atom first); contacts within 1.17 times their covalent radii and 0.7 Å of both atoms' shortest: W–S 8.6 per nm² at 2.29–2.51 Å, W–In 7.5 per nm² at 2.72–3.06 Å, W–Ag 6.4 per nm² at 2.82–2.88 Å", "structure": {"cell_A": [[4.945, 6.68, 0.0], [-9.025, 6.68, 0.0], [0.0, 0.0, 48.0]], "symbols": "S Ag In S S Ag In S S Ag In S S Ag In S S Ag In S S Ag In S S Ag In S S Ag In S S Ag In S S Ag In S S Ag In S S Ag In S S Ag In S S Ag In S S Ag In S S Ag In S S Ag In S S Ag In S S Ag In S S Ag In S S Ag In S S Ag In S N W N W N W N W N W N W N W N W N W N W N W N W N W N W N W N W N W N W N W N W N W N W N W N W N W N W N W N W N W N W N W N W N W N W N W N W N W N W N W N W N W N W N W N W N W N W N W N W N W N W N W N W N W N W N W N W N W N W N W N W", "substrate_atoms": 88, "positions_from_the_learned_potential_A": [[-6.69, 7.44, 6.51], [-6.33, 9.62, 7.56], [-1.61, 6.46, 7.52], [-4.12, 10.8, 7.03], [-3.26, 7.44, 9.04], [-5.82, 6.83, 8.79], [-3.05, 9.9, 9.04], [1.25, 4.23, 9.15], [-4.2, 10.78, 11.07], [-2.02, 6.64, 11.14], [2.47, 3.36, 11.12], [-6.62, 7.55, 11.14], [1.37, 4.21, 13.16], [-3.06, 10.02, 13.2], [-5.53, 6.68, 13.2], [-3.19, 7.48, 13.24], [-6.69, 7.48, 15.23], [2.47, 3.34, 15.28], [-2.04, 6.68, 15.28], [-4.16, 10.89, 15.32], [-3.14, 7.55, 17.31], [-5.53, 6.68, 17.35], [-3.06, 10.02, 17.35], [1.32, 4.14, 17.4], [-4.21, 10.82, 19.39], [-2.04, 6.68, 19.43], [2.47, 3.34, 19.43], [-6.64, 7.55, 19.47], [1.37, 4.21, 21.47], [-3.06, 10.02, 21.51], [-5.53, 6.68, 21.51], [-3.19, 7.48, 21.55], [-6.69, 7.44, 23.57], [-6.46, 9.94, 23.44], [-2.01, 6.62, 23.54], [-4.16, 10.91, 23.63], [-3.05, 7.5, 25.63], [-5.42, 6.61, 25.56], [-3.02, 9.95, 25.56], [1.52, 3.85, 25.74], [-4.44, 10.47, 27.59], [-0.33, 0.38, 27.92], [1.64, 4.36, 28.19], [-6.27, 7.76, 27.65], [0.29, 7.44, 6.51], [0.65, 9.62, 7.56], [-8.59, 6.46, 7.52], [-2.08, 4.12, 7.03], [3.72, 7.44, 9.04], [1.16, 6.83, 8.79], [-1.01, 3.22, 9.04], [-0.79, 10.91, 9.15], [-2.16, 4.1, 11.07], [-4.05, 13.32, 11.14], [-4.51, 3.36, 11.12], [0.36, 7.55, 11.14], [-5.62, 4.21, 13.16], [-1.02, 3.34, 13.2], [1.45, 6.68, 13.2], [3.79, 7.48, 13.24], [0.3, 7.48, 15.23], [-4.51, 3.34, 15.28], [4.94, 6.68, 15.28], [-2.12, 4.21, 15.32], [-1.1, 0.87, 17.31], [1.45, 6.68, 17.35], [-1.02, 3.34, 17.35], [-0.72, 10.82, 17.4], [-2.17, 4.14, 19.39], [-0.0, 0.0, 19.43], [0.43, 10.02, 19.43], [0.35, 7.55, 19.47], [-5.62, 4.21, 21.47], [-1.02, 3.34, 21.51], [1.45, 6.68, 21.51], [3.79, 7.48, 21.55], [0.29, 7.49, 23.54], [0.42, 10.03, 23.57], [-0.02, 0.02, 23.6], [-2.13, 4.17, 23.65], [-1.19, 0.88, 25.65], [1.53, 6.31, 25.35], [-0.86, 3.35, 25.59], [-0.71, 10.79, 25.75], [-1.93, 4.48, 27.58], [-2.99, 7.28, 28.18], [-0.19, 10.18, 28.03], [0.28, 6.93, 27.63], [-4.61, 11.98, 41.49], [2.65, 4.88, 40.75], [1.01, 6.1, 40.31], [-0.93, 5.81, 39.67], [3.51, 5.97, 39.11], [1.54, 5.7, 38.31], [-0.12, 6.94, 37.97], [2.44, 3.32, 37.09], [2.38, 6.81, 36.66], [0.42, 6.54, 35.82], [3.23, 4.45, 35.39], [1.28, 4.18, 34.55], [1.24, 7.64, 34.13], [-5.23, 10.71, 33.29], [2.1, 5.28, 32.89], [0.15, 5.0, 32.01], [-4.39, 11.82, 31.67], [2.72, 4.83, 30.73], [1.05, 6.07, 30.42], [-0.88, 5.75, 29.4], [-0.1, 8.64, 41.49], [-1.86, 8.22, 40.75], [-3.51, 9.44, 40.31], [-5.44, 9.15, 39.67], [-1.01, 9.31, 39.11], [-2.97, 9.04, 38.31], [-4.64, 10.28, 37.97], [-2.07, 6.66, 37.09], [-2.13, 10.15, 36.66], [-4.1, 9.88, 35.82], [-1.28, 7.79, 35.39], [-3.22, 7.51, 34.55], [-3.27, 10.98, 34.13], [-0.73, 7.37, 33.26], [-2.4, 8.62, 32.89], [-4.34, 8.35, 32.02], [0.12, 8.48, 31.66], [-1.78, 8.19, 30.66], [-3.45, 9.42, 30.41], [-5.39, 9.13, 29.43], [-7.91, 7.53, 41.49], [4.3, 7.11, 40.75], [2.66, 8.33, 40.31], [0.72, 8.04, 39.67], [0.21, 1.52, 39.11], [3.19, 7.93, 38.31], [1.52, 9.17, 37.97], [4.09, 5.54, 37.09], [-0.92, 2.35, 36.66], [2.06, 8.76, 35.82], [4.88, 6.68, 35.39], [2.94, 6.4, 34.57], [-2.05, 3.2, 34.13], [-3.58, 12.95, 33.32], [3.75, 7.52, 32.9], [1.81, 7.22, 32.05], [-7.69, 7.36, 31.69], [4.36, 7.07, 30.78], [2.69, 8.29, 30.44], [0.72, 8.04, 29.6], [-3.4, 4.19, 41.49], [-0.21, 10.45, 40.75], [-1.86, 11.67, 40.31], [-3.79, 11.38, 39.67], [-4.3, 4.86, 39.11], [-1.32, 11.27, 38.31], [-2.99, 12.51, 37.97], [-0.42, 8.88, 37.09], [-5.43, 5.69, 36.66], [-2.45, 12.1, 35.82], [0.37, 10.02, 35.39], [-1.57, 9.73, 34.56], [-6.56, 6.54, 34.13], [0.94, 9.6, 33.32], [-0.76, 10.86, 32.89], [-2.7, 10.56, 32.04], [-3.17, 4.02, 31.66], [-0.17, 10.43, 30.8], [-1.84, 11.67, 30.46], [-3.81, 11.47, 29.6], [-6.26, 9.76, 41.49], [1.01, 2.66, 40.75], [-0.64, 3.88, 40.31], [-2.58, 3.59, 39.67], [1.86, 3.75, 39.11], [-0.1, 3.48, 38.31], [-1.77, 4.71, 37.97], [0.79, 1.09, 37.09], [0.73, 4.58, 36.66], [-1.23, 4.31, 35.82], [1.59, 2.23, 35.39], [-0.36, 1.95, 34.56], [-0.41, 5.43, 34.11], [-6.87, 8.51, 33.29], [0.46, 3.07, 32.88], [-1.48, 2.78, 32.04], [-6.02, 9.58, 31.59], [1.07, 2.6, 30.73], [-0.59, 3.83, 30.39], [-2.64, 3.56, 29.6], [-1.75, 6.42, 41.49], [-3.51, 6.0, 40.75], [-5.15, 7.22, 40.31], [-7.09, 6.93, 39.67], [-2.65, 7.09, 39.11], [-4.62, 6.82, 38.31], [-6.28, 8.05, 37.97], [-3.72, 4.43, 37.09], [-3.78, 7.92, 36.66], [-5.74, 7.65, 35.82], [-2.93, 5.57, 35.39], [-4.87, 5.28, 34.56], [-4.92, 8.76, 34.12], [-2.35, 5.16, 33.27], [-4.04, 6.4, 32.88], [-5.99, 6.13, 32.05], [-1.52, 6.25, 31.56], [-3.45, 5.95, 30.72], [-5.1, 7.18, 30.43], [-7.12, 6.95, 29.61]], "relaxed_positions_A": [[-6.69, 7.44, 6.51], [-6.33, 9.62, 7.56], [-1.61, 6.46, 7.52], [-4.12, 10.8, 7.03], [-3.26, 7.44, 9.04], [-5.82, 6.83, 8.79], [-3.05, 9.9, 9.04], [1.25, 4.23, 9.15], [-4.2, 10.78, 11.07], [-2.02, 6.64, 11.14], [2.47, 3.36, 11.12], [-6.62, 7.55, 11.14], [1.37, 4.21, 13.16], [-3.06, 10.02, 13.2], [-5.53, 6.68, 13.2], [-3.19, 7.48, 13.24], [-6.69, 7.48, 15.23], [2.47, 3.34, 15.28], [-2.04, 6.68, 15.28], [-4.16, 10.89, 15.32], [-3.14, 7.55, 17.31], [-5.53, 6.68, 17.35], [-3.06, 10.02, 17.35], [1.32, 4.14, 17.4], [-4.21, 10.82, 19.39], [-2.04, 6.68, 19.43], [2.47, 3.34, 19.43], [-6.64, 7.55, 19.47], [1.37, 4.21, 21.47], [-3.06, 10.02, 21.51], [-5.53, 6.68, 21.51], [-3.19, 7.48, 21.55], [-6.7, 7.5, 23.53], [-6.45, 10.04, 23.52], [-2.04, 6.64, 23.59], [-4.11, 10.91, 23.63], [-3.04, 7.51, 25.68], [-5.4, 6.64, 25.51], [-3.0, 9.97, 25.62], [1.44, 3.89, 25.76], [-4.43, 10.54, 27.59], [-0.39, 0.32, 27.95], [1.41, 4.17, 28.28], [-6.28, 7.74, 27.64], [0.29, 7.44, 6.51], [0.65, 9.62, 7.56], [-8.59, 6.46, 7.52], [-2.08, 4.12, 7.03], [3.72, 7.44, 9.04], [1.16, 6.83, 8.79], [-1.01, 3.22, 9.04], [-0.79, 10.91, 9.15], [-2.16, 4.1, 11.07], [-4.05, 13.32, 11.14], [-4.51, 3.36, 11.12], [0.36, 7.55, 11.14], [-5.62, 4.21, 13.16], [-1.02, 3.34, 13.2], [1.45, 6.68, 13.2], [3.79, 7.48, 13.24], [0.3, 7.48, 15.23], [-4.51, 3.34, 15.28], [4.94, 6.68, 15.28], [-2.12, 4.21, 15.32], [-1.1, 0.87, 17.31], [1.45, 6.68, 17.35], [-1.02, 3.34, 17.35], [-0.72, 10.82, 17.4], [-2.17, 4.14, 19.39], [0.0, 0.0, 19.43], [0.43, 10.02, 19.43], [0.35, 7.55, 19.47], [-5.62, 4.21, 21.47], [-1.02, 3.34, 21.51], [1.45, 6.68, 21.51], [3.79, 7.48, 21.55], [0.3, 7.47, 23.54], [0.47, 9.98, 23.54], [-0.02, 0.02, 23.63], [-2.11, 4.18, 23.62], [-1.2, 0.86, 25.66], [1.49, 6.36, 25.48], [-0.93, 3.34, 25.63], [-0.67, 10.81, 25.68], [-2.04, 4.54, 27.57], [-3.07, 7.36, 28.32], [-0.09, 10.28, 27.97], [0.16, 7.09, 27.61], [-4.63, 12.02, 41.52], [2.64, 4.92, 40.78], [0.99, 6.14, 40.34], [-0.94, 5.85, 39.71], [3.49, 6.01, 39.14], [1.53, 5.74, 38.35], [-0.14, 6.97, 38.01], [2.42, 3.35, 37.13], [2.36, 6.84, 36.69], [0.4, 6.57, 35.85], [3.22, 4.49, 35.43], [1.27, 4.21, 34.54], [1.2, 7.68, 34.14], [-5.28, 10.76, 33.32], [2.08, 5.32, 32.87], [0.13, 5.04, 31.99], [-4.43, 11.89, 31.69], [2.69, 4.89, 30.77], [1.02, 6.12, 30.43], [-0.92, 5.81, 29.39], [-0.11, 8.68, 41.52], [-1.87, 8.26, 40.78], [-3.52, 9.48, 40.34], [-5.45, 9.19, 39.71], [-1.02, 9.35, 39.14], [-2.98, 9.08, 38.35], [-4.65, 10.31, 38.01], [-2.09, 6.69, 37.13], [-2.15, 10.18, 36.69], [-4.11, 9.91, 35.85], [-1.29, 7.83, 35.43], [-3.23, 7.55, 34.54], [-3.29, 11.02, 34.15], [-0.75, 7.4, 33.27], [-2.42, 8.65, 32.84], [-4.37, 8.39, 32.02], [0.09, 8.54, 31.64], [-1.84, 8.24, 30.77], [-3.5, 9.47, 30.45], [-5.46, 9.2, 29.44], [-7.92, 7.56, 41.52], [4.29, 7.14, 40.78], [2.64, 8.36, 40.34], [0.71, 8.07, 39.71], [0.2, 1.55, 39.14], [3.18, 7.97, 38.35], [1.51, 9.2, 38.01], [4.07, 5.58, 37.13], [-0.93, 2.39, 36.69], [2.05, 8.8, 35.85], [4.87, 6.72, 35.43], [2.91, 6.42, 34.6], [-2.07, 3.25, 34.14], [-3.62, 13.0, 33.35], [3.73, 7.56, 32.93], [1.8, 7.27, 32.06], [-7.73, 7.41, 31.68], [4.33, 7.11, 30.77], [2.68, 8.33, 30.44], [0.72, 8.08, 29.61], [-3.41, 4.22, 41.52], [-0.22, 10.48, 40.78], [-1.87, 11.7, 40.34], [-3.81, 11.41, 39.71], [-4.32, 4.89, 39.14], [-1.34, 11.31, 38.35], [-3.0, 12.54, 38.01], [-0.44, 8.92, 37.13], [-5.44, 5.73, 36.69], [-2.46, 12.14, 35.85], [0.36, 10.06, 35.43], [-1.59, 9.75, 34.59], [-6.58, 6.58, 34.15], [0.88, 9.66, 33.34], [-0.77, 10.88, 32.88], [-2.71, 10.61, 32.05], [-3.23, 4.07, 31.64], [-0.21, 10.48, 30.69], [-1.89, 11.73, 30.45], [-3.83, 11.49, 29.64], [-6.27, 9.79, 41.52], [0.99, 2.69, 40.78], [-0.66, 3.91, 40.34], [-2.59, 3.62, 39.71], [1.84, 3.78, 39.14], [-0.12, 3.51, 38.35], [-1.79, 4.75, 38.01], [0.78, 1.13, 37.13], [0.72, 4.62, 36.69], [-1.25, 4.34, 35.85], [1.57, 2.26, 35.43], [-0.37, 1.99, 34.6], [-0.43, 5.47, 34.15], [-6.91, 8.55, 33.3], [0.44, 3.11, 32.87], [-1.5, 2.81, 32.06], [-6.06, 9.64, 31.61], [1.03, 2.64, 30.75], [-0.65, 3.88, 30.42], [-2.63, 3.58, 29.63], [-1.76, 6.45, 41.52], [-3.52, 6.03, 40.78], [-5.17, 7.25, 40.34], [-7.1, 6.96, 39.71], [-2.67, 7.12, 39.14], [-4.63, 6.85, 38.35], [-6.3, 8.09, 38.01], [-3.74, 4.47, 37.13], [-3.8, 7.96, 36.69], [-5.76, 7.68, 35.85], [-2.94, 5.6, 35.43], [-4.87, 5.32, 34.59], [-4.95, 8.81, 34.15], [-2.38, 5.2, 33.29], [-4.06, 6.45, 32.85], [-6.02, 6.15, 32.06], [-1.54, 6.28, 31.56], [-3.51, 6.01, 30.8], [-5.15, 7.24, 30.47], [-7.14, 6.98, 29.62]], "largest_force_eV_per_A": 0.068}, "notes_on_the_results": {"warnings": ["The Fermi level has reached r²SCAN's own conduction band, whose carriers hold it back, so the barriers are less sure. The edges are read just behind the relaxed atoms.", "A negative barrier's size isn't reliable, since the edges were corrected after the charge had settled, and the k-mesh misses the band's extremum. It means that there is little or no barrier, and that the other is about the gap.", "The joined cell has rearranged, moving an atom of In in AgInS₂ by 1.4 Å, and another search could end elsewhere.", "The crystals have begun to react or mix, and the values include that. These atoms have lost at least half of their shortest bonds to their own crystal, and are bonded to the other: 1 In of AgInS₂ (from S to W), 1 S of AgInS₂ (from Ag to W) and 1 S of AgInS₂ (from In to W).", "Alone, the slab of WN has rearranged, moving an atom of N by 1.6 Å. Its bare levels are that slab's, and the work is measured against it."]}, "run_times": ["structure search with the learned potential PET-MAD and D3 (208 atoms): 367 s on 16 vCPUs (AMD EPYC).", "r²SCAN+rVV10 potentials and edges of a bulk crystal in our DFT code (8 atoms): 7 s on 16 vCPUs (AMD EPYC).", "HSE06 band edges of a bulk crystal in our DFT code (8 atoms): 20 s on 16 vCPUs (AMD EPYC).", "r²SCAN+rVV10 relaxation of a slab in our DFT code, 3 runs (88 to 208 atoms): 85 to 1,298 s each on 16 vCPUs (AMD EPYC, Intel Xeon).", "r²SCAN+rVV10 single point of a slab in our DFT code (208 atoms): 681 s on 60 vCPUs (Intel Xeon).", "r²SCAN+rVV10 single point of a slab in our DFT code, 2 runs (88 to 120 atoms): 110 to 158 s each on 16 vCPUs (AMD EPYC)."]}